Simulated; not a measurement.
{"property": "energy of slip along a plane", "host": "Ge", "host_structure": "diamond-cubic", "slip": "slip by 1/6[1 1 -2] on (1 1 1), in the glide set", "condition": "2×10²⁰ free electrons per cm³", "series": ["The slip by 1/6[1 1 -2] on (1 1 1), in the glide set in diamond-cubic Ge, by free carriers"], "definition": "It's the generalised stacking-fault energy: the excess over the perfect crystal, for each unit of area, as the crystal above a plane slips on that below. Its highest value is the unstable fault energy, and isn't a dislocation's Peierls barrier. On the straight path the atoms and the cell relax only along the normal. No atom relaxes along the vector, and the plane keeps its smallest cell, so a lower route may exist. The carriers have a uniform background of opposite charge in place of dopants, in the neutral crystal's lattice. The smearing weakens their binding, and a deep level can draw only on the carriers of this short cell.", "method": "r²SCAN, with plane waves and PAW, in a leaning periodic cell of 14 atoms with no vacuum, and one slip plane in its 23 Å. The learned potential PET-MAD mapped 99 shifts, up to 0.8 Å to either side of the straight path, in the unstrained neutral crystal. It found no route over 4% lower, and r²SCAN's top fell by under 2% when it was shaken and freed sideways. The plane waves faded out smoothly about a cutoff of 360 eV, with Gaussian smearing of 0.1 eV, and energies are taken to zero width. It was relaxed on 9×9×1 (generalised) k-points, and its energy is on 20×20×2 (generalised). The DFT code's search for lower electronic states ran on each final structure, and included magnetic ones. HSE06, PBEsol and LDA repeated the highest points and the end as single points on r²SCAN's structures, at 300, 300 and 300 eV. The structures were scaled by 1.000 for PBEsol and 0.991 for LDA, which brings the pure host to that functional's own volume. HSE06 took the coarser mesh, and its energies add r²SCAN's change from that to the finer one. There is no spin–orbit coupling, and no vibration or temperature. Neighbours are listed out to 3.00 Å, or to 1.22 times the nearest one's distance if that is more.", "known_errors": "The energy of slip hasn't been checked against measurements. Cells half as long again moved six curves' tops by 0.3% on average. A search on a wider grid, with about four times the points, found no lower unbroken path for any of 20 curves drawn at random. The effect of strain or of carriers hasn't been checked against measurements.", "doubts": ["Some of these results are doubtful; see the notes after them."], "geometry_r2SCAN": {"vector_in_the_printed_cells_ang": [2.007, 1.159, 0.0], "its_length_ang": 2.318, "gap_between_the_atomic_planes_ang": 0.819}, "straight_path": {"highest_energy_mJ_per_m2": {"r2SCAN": 1685, "HSE06": 1752, "PBEsol": 1511, "LDA": 1572}, "agreement": "The methods agree on the sign. They span 241, or 15% of their mean size.", "its_share_of_the_vector": 0.5, "steepest_slope_r2SCAN_GPa": 23.9, "curve_r2SCAN": {"share_of_the_vector": [0.1, 0.2, 0.3, 0.4, 0.5, 0.6, 0.7, 0.8, 0.9, 1.0], "energy_mJ_per_m2": [263, 794, 1263, 1568, 1685, 1595, 1306, 852, 338, 77.6], "restoring_stress_GPa": [20.09, 22.25, 16.61, 9.29, 0.58, -8.28, -16.07, -21.76, -19.8, 0.0], "expansion_along_the_normal_ang": [0.05, 0.17, 0.26, 0.31, 0.32, 0.3, 0.24, 0.15, 0.05, 0.02], "shortest_distance_across_the_plane_ang": ["Ge–Ge 2.37", "Ge–Ge 2.34", "Ge–Ge 2.34", "Ge–Ge 2.33", "Ge–Ge 2.34", "Ge–Ge 2.33", "Ge–Ge 2.33", "Ge–Ge 2.34", "Ge–Ge 2.38", "Ge–Ge 2.46"]}, "at_the_highest_point_r2SCAN": {"on_the_coarser_mesh_mJ_per_m2": 1656, "nearest_inequivalent_atoms": [{"element": "Ge", "height_ang": -3.85, "neighbours_ang": "3 Ge at 2.456, 1 Ge at 2.463", "bader_charge_e": 0.01}, {"element": "Ge", "height_ang": -3.03, "neighbours_ang": "1 Ge at 2.436, 3 Ge at 2.456", "bader_charge_e": 0.02}, {"element": "Ge", "height_ang": -0.6, "neighbours_ang": "2 Ge at 2.336, 1 Ge at 2.436", "bader_charge_e": -0.04}], "cell_ang": [[4.014, 0.0, 0.0], [2.007, 3.476, 0.0], [-1.004, 1.738, 23.265]], "atoms_ang": ["Ge 2.007 1.159 0.281", "Ge 2.007 1.159 2.742", "Ge 4.014 2.317 3.556", "Ge 4.014 2.317 6.020", "Ge 2.007 3.476 6.833", "Ge 2.007 3.476 9.269", "Ge 3.011 1.738 10.465", "Ge 3.011 1.738 12.901", "Ge 1.004 2.897 13.714", "Ge 1.004 2.897 16.177", "Ge 3.011 4.056 16.992", "Ge 3.011 4.056 19.453", "Ge 3.011 1.738 20.269", "Ge 3.011 1.738 22.730"]}}, "energy_at_the_straight_path's_end_mJ_per_m2": {"r2SCAN": 77.6, "HSE06": 68.7, "PBEsol": 71.0, "LDA": 72.3}, "perfect_crystal_r2SCAN": {"space_group": "Fd-3m (227)", "unstrained_cell_to_which_the_indices_refer": {"a_ang": 5.677, "b_ang": 5.677, "c_ang": 5.677, "alpha": 90.0, "beta": 90.0, "gamma": 90.0}, "bulk_modulus_at_fixed_shape_and_sites_GPa": 72, "unstrained_gap_eV": 0.36, "atoms": [{"element": "Ge", "neighbours_ang": "4 Ge at 2.458", "bader_charge_e": 0.0}]}, "notes_on_the_results": {"doubts": ["In HSE06 the DFT code warned of gap_may_close. That is a numerical caution on a cell with little or no gap, and not a finding."]}, "run_times": ["r²SCAN relaxation of the perfect crystal, in the DFT code (2 atoms): 8 s on 8 vCPUs (AMD EPYC).", "a search of paths of slip on the learned potential PET-MAD (8 atoms): 23 s on 16 vCPUs (AMD EPYC).", "r²SCAN single points of the perfect crystal, in the DFT code (14 atoms): 40 s on 8 vCPUs (AMD EPYC).", "r²SCAN relaxations and single points along a slip, in the DFT code, 2 runs (14 atoms): 80 to 424 s each on 16 vCPUs (AMD EPYC).", "HSE06 single points on r²SCAN's structures, in the DFT code (14 atoms): 20 s on one H200.", "PBEsol search for the perfect crystal's volume, in the DFT code (2 atoms): 3 s on 8 vCPUs (AMD EPYC).", "PBEsol single points on r²SCAN's structures, in the DFT code (14 atoms): 41 s on 16 vCPUs (AMD EPYC).", "LDA search for the perfect crystal's volume, in the DFT code (2 atoms): 4 s on 8 vCPUs (AMD EPYC).", "LDA single points on r²SCAN's structures, in the DFT code (14 atoms): 40 s on 16 vCPUs (AMD EPYC)."]}